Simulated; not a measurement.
{"series": "Adsorption of CF4 on fluorinated crystalline oxides", "what_changes": "the oxide", "about": "These values are gathered from the members' own records, and the series may have further members that aren't given here. A pair of members is compared in the methods that have both. The methods disagree on it if two put it in opposite orders, each by more than any stated margin, and it's otherwise too close to tell if one is within that margin. Signs are counted likewise. A percentage is null where the mean size is within the margin. Agreement between methods doesn't show that they're right.", "quantities": [{"quantity": "adsorption energy, in eV", "methods_and_checks": ["Plane-wave PAW DFT, with one adsorbate in a periodic slab's cell. A learned potential proposed the poses, r²SCAN+rVV10 relaxed the best, and the other functionals took its lowest structure, which they relaxed again on metals and left as it was elsewhere, so another form may be lower in them. Each value is for the lowest structure found in which the adsorbate stays whole, counted from the clean slab and the free adsorbate, and is negative for binding. A member that reacted in every start, or in effect in its lowest structure, is missing. Reactions weren't searched for and no barrier was calculated, so a member with no remark on a lower product may be only metastable too. Members can also differ in their cell, as each one's coverage shows, and unlike surfaces in their slab's thickness and in how fully they're ended."], "members": [{"member": "fluorinated α-Al₂O₃(0001), with 15.3 bridging F per nm²", "note": "0.7 per nm²; no bond to the surface; its class is unchecked against measurements", "r²SCAN+rVV10": -0.21, "rev-vdW-DF2": -0.14, "RPBE-D3": -0.11, "HSE06-D3": -0.15, "ωB97M-V": -0.19}, {"member": "α-cristobalite SiO₂(101) with 4.9 F per nm²", "note": "0.6 per nm²; no bond to the surface; its class is unchecked against measurements", "r²SCAN+rVV10": -0.24, "rev-vdW-DF2": -0.16, "RPBE-D3": -0.12, "HSE06-D3": -0.15, "ωB97M-V": -0.22}, {"member": "fluorinated anatase TiO₂(101), with 5.2 terminal F and 5.2 bridging F per nm²", "note": "0.9 per nm²; no bond to the surface; its class is unchecked against measurements", "r²SCAN+rVV10": -0.24, "rev-vdW-DF2": -0.14, "RPBE-D3": -0.12, "HSE06-D3": -0.17, "ωB97M-V": -0.21}, {"member": "fluorinated wurtzite ZnO(10-10), with 11.9 F per nm²", "note": "0.7 per nm²; no bond to the surface; counted from a metastable form of the clean slab; its class is unchecked against measurements", "r²SCAN+rVV10": -0.33, "rev-vdW-DF2": -0.19, "RPBE-D3": -0.13, "HSE06-D3": -0.19, "ωB97M-V": -0.28}, {"member": "fluorinated bixbyite Y₂O₃(111), with 3.1 bridging F per nm²", "note": "0.5 per nm²; F bonded to the surface's Y at 2.78 Å; its class is unchecked against measurements", "r²SCAN+rVV10": -0.46, "rev-vdW-DF2": -0.31, "RPBE-D3": -0.18, "HSE06-D3": -0.35, "ωB97M-V": -0.44}, {"member": "fluorinated monoclinic ZrO₂(-111), with 18.0 F per nm²", "note": "0.8 per nm²; no bond to the surface; counted from a metastable form of the clean slab; its class is unchecked against measurements", "r²SCAN+rVV10": -0.31, "rev-vdW-DF2": -0.18, "RPBE-D3": -0.07, "HSE06-D3": -0.2, "ωB97M-V": -0.29}, {"member": "fluorinated bixbyite In₂O₃(111), with 3.4 bridging F per nm²", "note": "0.6 per nm²; no bond to the surface; its class is unchecked against measurements", "r²SCAN+rVV10": -0.41, "rev-vdW-DF2": -0.24, "RPBE-D3": -0.15, "HSE06-D3": -0.27, "ωB97M-V": -0.39}, {"member": "fluorinated rutile SnO₂(110), with 4.7 terminal F and 4.7 bridging F per nm²", "note": "0.8 per nm²; no bond to the surface; its class is unchecked against measurements", "r²SCAN+rVV10": -0.25, "rev-vdW-DF2": -0.15, "RPBE-D3": -0.1, "HSE06-D3": -0.16, "ωB97M-V": -0.23}, {"member": "fluorinated monoclinic HfO₂(-111), with 18.3 F per nm²", "note": "0.8 per nm²; no bond to the surface; counted from a metastable form of the clean slab; its class is unchecked against measurements", "r²SCAN+rVV10": -0.31, "rev-vdW-DF2": -0.18, "RPBE-D3": -0.08, "HSE06-D3": -0.2, "ωB97M-V": -0.3}], "agreement": {"margin": 0.05, "all methods": {"on_each_member's_sign": {"agree": 9, "disagree": 0}, "on_each_pair's_order": {"agree": 8, "disagree": 0, "too_close_to_tell": 28}}, "rev-vdW-DF2 against r²SCAN+rVV10": {"on_each_member's_sign": {"agree": 9, "disagree": 0}, "on_each_pair's_order": {"agree": 13, "disagree": 0, "too_close_to_tell": 23}, "mean_difference": 0.119, "mean_absolute_difference_as_percent_of_the_mean_size": 38.8, "mean_absolute_difference_in_changes_between_members_as_percent_of_their_mean_size": 41.1}, "RPBE-D3 against r²SCAN+rVV10": {"on_each_member's_sign": {"agree": 9, "disagree": 0}, "on_each_pair's_order": {"agree": 8, "disagree": 0, "too_close_to_tell": 28}, "mean_difference": 0.189, "mean_absolute_difference_as_percent_of_the_mean_size": 61.6, "mean_absolute_difference_in_changes_between_members_as_percent_of_their_mean_size": 83.4}, "HSE06-D3 against r²SCAN+rVV10": {"on_each_member's_sign": {"agree": 9, "disagree": 0}, "on_each_pair's_order": {"agree": 14, "disagree": 0, "too_close_to_tell": 22}, "mean_difference": 0.102, "mean_absolute_difference_as_percent_of_the_mean_size": 33.3, "mean_absolute_difference_in_changes_between_members_as_percent_of_their_mean_size": 33.7}, "ωB97M-V against r²SCAN+rVV10": {"on_each_member's_sign": {"agree": 9, "disagree": 0}, "on_each_pair's_order": {"agree": 25, "disagree": 0, "too_close_to_tell": 11}, "mean_difference": 0.0233, "mean_absolute_difference_as_percent_of_the_mean_size": 7.6, "mean_absolute_difference_in_changes_between_members_as_percent_of_their_mean_size": 10.9}}}]}